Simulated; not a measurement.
{"formula": "Sr2PdSi2", "space_group": "C2/m", "property": "plasma frequency and Fermi velocity", "method": {"name": "r²SCAN", "program": "The DFT code and BoltzTraP2 26.3.1", "known_error": "In our tests on 28 metals, its plasma frequencies missed the measured ones by 13% in the median and were mostly too high, most of all in the magnets Fe and FeSn, at 1.7 and 2.6 times the measured."}, "notes": ["BoltzTraP2 interpolated the bands from 1713 irreducible k-points. The sums over the Fermi surface are at 300 K, without spin–orbit coupling. The plasma frequency is Drude's, unscreened. All electrons are taken to have one mean free path λ, which isn't calculated. Correlations that make electrons heavier are left out."], "caution": "The crystal's structure or ground state is in some doubt; see the notes after the results.", "values": {"plasma_frequency_eV": 2.62, "rms_fermi_velocity_1e5_m_per_s": 3.38, "resistivity_times_mean_free_path_1e-16_ohm_m2": 27.1, "lowest_plasma_frequency_eV": 1.05, "highest_plasma_frequency_eV": 3.26, "resistivity_times_mean_free_path_along_best_axis_1e-16_ohm_m2": 19.4, "resistivity_times_mean_free_path_along_worst_axis_1e-16_ohm_m2": 105}, "structure": {"cell": {"a": 11.496, "b": 4.389, "c": 12.032, "beta": 124.31}, "sites": [["Sr", "4i", 0.064, 0, 0.3484], ["Sr", "4i", 0.2075, 0, 0.1019], ["Pd", "4i", 0.2388, 0, 0.6816], ["Si", "4i", 0.3801, 0, 0.4177], ["Si", "4i", 0.5131, 0, 0.1073]], "relaxed_in": "r²SCAN", "starting_structure": "a guess, made by putting other elements into a known structure and scaling its cell"}, "ground_state": {"method": "r²SCAN", "program": "dft", "energy_above_hull_meV_per_atom": 66, "magnetic_order": "none"}, "notes_on_the_results": {"notes": ["The plasma frequency is 3.26 eV along b, 2.99 at 3° from [101] and 1.05 along [10−1], with a root mean square of 2.62. On their own k-mesh, these sums have 0.58 states per eV and atom at the Fermi level.", "The resistivity times λ is 19.4 × 10⁻¹⁶ Ω m² at 3° from [101], 20.2 along b and 105 along [10−1], with a harmonic mean of 27.1.", "The remaining notes are on the crystal's structure and ground state.", "The crystal's relaxation moved far from the starting structure."]}, "run_times": {"this_property": ["r²SCAN single point with band energies, 7 runs (10 atoms, 200 k-points): from 12 s (bands at 112 k-points) to 35 s (bands at 1,713 k-points) on 16 vCPUs (AMD EPYC), summing to 2.5 min.", "BoltzTraP2, band interpolation and Boltzmann transport, 4 runs (10 atoms, 5 bands): from 3 s (112 irreducible k-points) to 12 s (1,713 irreducible k-points) on 4 vCPUs (AMD EPYC), summing to 22 s.", "Together these used 41 vCPU-minutes."]}}